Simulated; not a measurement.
{"series": "Diffusion of the Ni interstitial along grain boundaries of NiSi2 (fluorite)", "what_changes": "the boundary", "about": "These values are gathered from the members' own records, and the series may have further members that aren't given here. A pair of members is compared in the methods that have both. The methods disagree on it if two put it in opposite orders, each by more than any stated margin, and it's otherwise too close to tell if one is within that margin. Signs are counted likewise. A percentage is null where the mean size is within the margin. Agreement between methods doesn't show that they're right.", "quantities": [{"quantity": "migration barrier in the easiest direction, in eV", "methods_and_checks": ["r²SCAN forms and saddles in the DFT code, from a learned potential's search, with the other methods as single points on those structures, scaled to their own lattices. They're at 0 K, with one defect in a small periodic cell. Each migration barrier counts from the lowest state in its own cell, so a boundary that binds the mover can have a higher one than the crystal and still carry more. A migration barrier leaves out the cost of forming the defect. Antisites weren't sought beside a guest, while one of the host's own defects stands for any small group that was found with that atom less or more. Too few measurements could be compared to pass or fail our migration barriers in conducting compounds. The mean error of r²SCAN was 1.56 eV for 3 loosely measured activation energies of guests in films of TiN (205% of their size, with all of ours too high). Such measurements disagree widely, and a film may have open gaps between its grains. "], "members": [{"member": "Σ3 (111)[1-10] symmetric tilt boundary", "r²SCAN": 0.71, "PBEsol": 0.68, "RPBE": 0.6}, {"member": "Σ11 (113)[1-10] symmetric tilt boundary", "note": "At the boundary its lowest form is Ni on Si and what that has displaced, which in r²SCAN is 0.04 eV under the lowest listed one with no antisite. For the Ni interstitial, at the boundary: its lowest form has an atom on another element's site, and might come apart.", "r²SCAN": 0.67, "PBEsol": 0.6, "RPBE": 0.56}, {"member": "Σ5 (310)[001] symmetric tilt boundary", "note": "At the boundary its lowest form is Ni on Si and what that has displaced, which in r²SCAN is 0.21 eV under the lowest listed one with no antisite. For the Ni interstitial, at the boundary: its lowest form has an atom on another element's site, and might come apart. For the Ni interstitial, at the boundary: its route along [001] passes a form with an atom on another element's site, and such routes weren't sought systematically.", "r²SCAN": 1.34, "PBEsol": 1.25, "RPBE": 1.2}, {"member": "Σ5 (210)[001] symmetric tilt boundary", "note": "For the Ni interstitial, at the boundary: its route along [001] passes a form with an atom on another element's site, and such routes weren't sought systematically.", "r²SCAN": 1.88, "PBEsol": 1.88, "RPBE": 1.67}], "agreement": {"margin": 0.05, "all methods": {"on_each_member's_sign": {"agree": 4, "disagree": 0}, "on_each_pair's_order": {"agree": 5, "disagree": 0, "too_close_to_tell": 1}}, "PBEsol against r²SCAN": {"on_each_member's_sign": {"agree": 4, "disagree": 0}, "on_each_pair's_order": {"agree": 5, "disagree": 0, "too_close_to_tell": 1}, "mean_difference": -0.0475, "mean_absolute_difference_as_percent_of_the_mean_size": 4.1, "mean_absolute_difference_in_changes_between_members_as_percent_of_their_mean_size": 7.3}, "RPBE against r²SCAN": {"on_each_member's_sign": {"agree": 4, "disagree": 0}, "on_each_pair's_order": {"agree": 5, "disagree": 0, "too_close_to_tell": 1}, "mean_difference": -0.143, "mean_absolute_difference_as_percent_of_the_mean_size": 12.4, "mean_absolute_difference_in_changes_between_members_as_percent_of_their_mean_size": 7.7}}}, {"quantity": "segregation energy of the lowest state, in eV (negative where it's bound)", "methods_and_checks": ["r²SCAN forms and saddles in the DFT code, from a learned potential's search, with the other methods as single points on those structures, scaled to their own lattices. They're at 0 K, with one defect in a small periodic cell. Each migration barrier counts from the lowest state in its own cell, so a boundary that binds the mover can have a higher one than the crystal and still carry more. A migration barrier leaves out the cost of forming the defect. Antisites weren't sought beside a guest, while one of the host's own defects stands for any small group that was found with that atom less or more. Too few measurements could be compared to pass or fail our migration barriers in conducting compounds. The mean error of r²SCAN was 1.56 eV for 3 loosely measured activation energies of guests in films of TiN (205% of their size, with all of ours too high). Such measurements disagree widely, and a film may have open gaps between its grains. "], "members": [{"member": "Σ3 (111)[1-10] symmetric tilt boundary", "note": "For the Ni interstitial, in the perfect crystal: its route in any direction passes a form with an atom on another element's site, and such routes weren't sought systematically.", "r²SCAN": -1.52, "PBEsol": -1.43, "RPBE": -1.38}, {"member": "Σ11 (113)[1-10] symmetric tilt boundary", "note": "At the boundary its lowest form is Ni on Si and what that has displaced, which in r²SCAN is 0.04 eV under the lowest listed one with no antisite. For the Ni interstitial, at the boundary: its lowest form has an atom on another element's site, and might come apart. For the Ni interstitial, in the perfect crystal: its route in any direction passes a form with an atom on another element's site, and such routes weren't sought systematically.", "r²SCAN": -1.65, "PBEsol": -1.48, "RPBE": -1.48}, {"member": "Σ5 (310)[001] symmetric tilt boundary", "note": "At the boundary its lowest form is Ni on Si and what that has displaced, which in r²SCAN is 0.21 eV under the lowest listed one with no antisite. For the Ni interstitial, at the boundary: its lowest form has an atom on another element's site, and might come apart. For the Ni interstitial, at the boundary: its route along [001] passes a form with an atom on another element's site, and such routes weren't sought systematically. For the Ni interstitial, in the perfect crystal: its route in any direction passes a form with an atom on another element's site, and such routes weren't sought systematically.", "r²SCAN": -1.74, "PBEsol": -1.56, "RPBE": -1.54}, {"member": "Σ5 (210)[001] symmetric tilt boundary", "note": "For the Ni interstitial, at the boundary: its route along [001] passes a form with an atom on another element's site, and such routes weren't sought systematically. For the Ni interstitial, in the perfect crystal: its route in any direction passes a form with an atom on another element's site, and such routes weren't sought systematically.", "r²SCAN": -2.5, "PBEsol": -2.39, "RPBE": -2.29}], "agreement": {"margin": 0.05, "all methods": {"on_each_member's_sign": {"agree": 4, "disagree": 0}, "on_each_pair's_order": {"agree": 5, "disagree": 0, "too_close_to_tell": 1}}, "PBEsol against r²SCAN": {"on_each_member's_sign": {"agree": 4, "disagree": 0}, "on_each_pair's_order": {"agree": 5, "disagree": 0, "too_close_to_tell": 1}, "mean_difference": 0.137, "mean_absolute_difference_as_percent_of_the_mean_size": 7.4, "mean_absolute_difference_in_changes_between_members_as_percent_of_their_mean_size": 10.9}, "RPBE against r²SCAN": {"on_each_member's_sign": {"agree": 4, "disagree": 0}, "on_each_pair's_order": {"agree": 6, "disagree": 0}, "mean_difference": 0.18, "mean_absolute_difference_as_percent_of_the_mean_size": 9.7, "mean_absolute_difference_in_changes_between_members_as_percent_of_their_mean_size": 7.9}}}, {"quantity": "migration barrier in the easiest direction less the perfect crystal's, in eV", "methods_and_checks": ["r²SCAN forms and saddles in the DFT code, from a learned potential's search, with the other methods as single points on those structures, scaled to their own lattices. They're at 0 K, with one defect in a small periodic cell. Each migration barrier counts from the lowest state in its own cell, so a boundary that binds the mover can have a higher one than the crystal and still carry more. A migration barrier leaves out the cost of forming the defect. Antisites weren't sought beside a guest, while one of the host's own defects stands for any small group that was found with that atom less or more. Too few measurements could be compared to pass or fail our migration barriers in conducting compounds. The mean error of r²SCAN was 1.56 eV for 3 loosely measured activation energies of guests in films of TiN (205% of their size, with all of ours too high). Such measurements disagree widely, and a film may have open gaps between its grains. "], "members": [{"member": "Σ3 (111)[1-10] symmetric tilt boundary", "note": "For the Ni interstitial, in the perfect crystal: its route in any direction passes a form with an atom on another element's site, and such routes weren't sought systematically.", "r²SCAN": -0.98, "PBEsol": -0.92, "RPBE": -0.8}, {"member": "Σ11 (113)[1-10] symmetric tilt boundary", "note": "At the boundary its lowest form is Ni on Si and what that has displaced, which in r²SCAN is 0.04 eV under the lowest listed one with no antisite. For the Ni interstitial, at the boundary: its lowest form has an atom on another element's site, and might come apart. For the Ni interstitial, in the perfect crystal: its route in any direction passes a form with an atom on another element's site, and such routes weren't sought systematically.", "r²SCAN": -1.03, "PBEsol": -1.0, "RPBE": -0.84}, {"member": "Σ5 (310)[001] symmetric tilt boundary", "note": "At the boundary its lowest form is Ni on Si and what that has displaced, which in r²SCAN is 0.21 eV under the lowest listed one with no antisite. For the Ni interstitial, at the boundary: its lowest form has an atom on another element's site, and might come apart. For the Ni interstitial, at the boundary: its route along [001] passes a form with an atom on another element's site, and such routes weren't sought systematically. For the Ni interstitial, in the perfect crystal: its route in any direction passes a form with an atom on another element's site, and such routes weren't sought systematically.", "r²SCAN": -0.35, "PBEsol": -0.34, "RPBE": -0.2}, {"member": "Σ5 (210)[001] symmetric tilt boundary", "note": "For the Ni interstitial, at the boundary: its route along [001] passes a form with an atom on another element's site, and such routes weren't sought systematically. For the Ni interstitial, in the perfect crystal: its route in any direction passes a form with an atom on another element's site, and such routes weren't sought systematically.", "r²SCAN": 0.19, "PBEsol": 0.29, "RPBE": 0.27}], "agreement": {"margin": 0.05, "all methods": {"on_each_member's_sign": {"agree": 4, "disagree": 0}, "on_each_pair's_order": {"agree": 5, "disagree": 0, "too_close_to_tell": 1}}, "PBEsol against r²SCAN": {"on_each_member's_sign": {"agree": 4, "disagree": 0}, "on_each_pair's_order": {"agree": 5, "disagree": 0, "too_close_to_tell": 1}, "mean_difference": 0.05, "mean_absolute_difference_as_percent_of_the_mean_size": 7.8, "mean_absolute_difference_in_changes_between_members_as_percent_of_their_mean_size": 7.0}, "RPBE against r²SCAN": {"on_each_member's_sign": {"agree": 4, "disagree": 0}, "on_each_pair's_order": {"agree": 5, "disagree": 0, "too_close_to_tell": 1}, "mean_difference": 0.15, "mean_absolute_difference_as_percent_of_the_mean_size": 23.5, "mean_absolute_difference_in_changes_between_members_as_percent_of_their_mean_size": 8.4}}}, {"quantity": "activation energy of that mover's dilute flux in the easiest direction less the perfect crystal's, in eV (with the segregation energy counted)", "methods_and_checks": ["r²SCAN forms and saddles in the DFT code, from a learned potential's search, with the other methods as single points on those structures, scaled to their own lattices. They're at 0 K, with one defect in a small periodic cell. Each migration barrier counts from the lowest state in its own cell, so a boundary that binds the mover can have a higher one than the crystal and still carry more. A migration barrier leaves out the cost of forming the defect. Antisites weren't sought beside a guest, while one of the host's own defects stands for any small group that was found with that atom less or more. Too few measurements could be compared to pass or fail our migration barriers in conducting compounds. The mean error of r²SCAN was 1.56 eV for 3 loosely measured activation energies of guests in films of TiN (205% of their size, with all of ours too high). Such measurements disagree widely, and a film may have open gaps between its grains. "], "members": [{"member": "Σ3 (111)[1-10] symmetric tilt boundary", "note": "For the Ni interstitial, in the perfect crystal: its route in any direction passes a form with an atom on another element's site, and such routes weren't sought systematically.", "r²SCAN": -2.5, "PBEsol": -2.35, "RPBE": -2.18}, {"member": "Σ11 (113)[1-10] symmetric tilt boundary", "note": "At the boundary its lowest form is Ni on Si and what that has displaced, which in r²SCAN is 0.04 eV under the lowest listed one with no antisite. For the Ni interstitial, at the boundary: its lowest form has an atom on another element's site, and might come apart. For the Ni interstitial, in the perfect crystal: its route in any direction passes a form with an atom on another element's site, and such routes weren't sought systematically.", "r²SCAN": -2.68, "PBEsol": -2.48, "RPBE": -2.32}, {"member": "Σ5 (310)[001] symmetric tilt boundary", "note": "At the boundary its lowest form is Ni on Si and what that has displaced, which in r²SCAN is 0.21 eV under the lowest listed one with no antisite. For the Ni interstitial, at the boundary: its lowest form has an atom on another element's site, and might come apart. For the Ni interstitial, at the boundary: its route along [001] passes a form with an atom on another element's site, and such routes weren't sought systematically. For the Ni interstitial, in the perfect crystal: its route in any direction passes a form with an atom on another element's site, and such routes weren't sought systematically.", "r²SCAN": -2.1, "PBEsol": -1.9, "RPBE": -1.75}, {"member": "Σ5 (210)[001] symmetric tilt boundary", "note": "For the Ni interstitial, at the boundary: its route along [001] passes a form with an atom on another element's site, and such routes weren't sought systematically. For the Ni interstitial, in the perfect crystal: its route in any direction passes a form with an atom on another element's site, and such routes weren't sought systematically.", "r²SCAN": -2.31, "PBEsol": -2.1, "RPBE": -2.03}], "agreement": {"margin": 0.05, "all methods": {"on_each_member's_sign": {"agree": 4, "disagree": 0}, "on_each_pair's_order": {"agree": 6, "disagree": 0}}, "PBEsol against r²SCAN": {"on_each_member's_sign": {"agree": 4, "disagree": 0}, "on_each_pair's_order": {"agree": 6, "disagree": 0}, "mean_difference": 0.19, "mean_absolute_difference_as_percent_of_the_mean_size": 7.9, "mean_absolute_difference_in_changes_between_members_as_percent_of_their_mean_size": 9.3}, "RPBE against r²SCAN": {"on_each_member's_sign": {"agree": 4, "disagree": 0}, "on_each_pair's_order": {"agree": 6, "disagree": 0}, "mean_difference": 0.328, "mean_absolute_difference_as_percent_of_the_mean_size": 13.7, "mean_absolute_difference_in_changes_between_members_as_percent_of_their_mean_size": 14.0}}}]}